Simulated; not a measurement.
{"property": "ideal shear strength", "host": "La2O3", "host_structure": "A-type", "load": "shear on (1 1 -2 0) along [0 0 0 1]", "series": ["Ideal strengths of A-type La2O3", "The ideal strength of A-type crystals in shear on (1 1 -2 0) along [0 0 0 1]"], "definition": "The crystal's (1 1 -2 0) planes, whose normal is z, are sheared evenly towards [0 0 0 1], which is x, with its atoms and the other five stresses relaxed. The ideal strength is the first peak of the true stress against the engineering strain, along a path that keeps the cell's periodicity and the symmetry that the load leaves. It is an upper bound for a crystal with no defects, and real ones usually fail far below it.", "method": "r²SCAN, PBEsol and RPBE each relaxed the crystal and followed its own path, in VASP 6.6.1 (a patched build), in a cell of 5 atoms with 288 k-points and Gaussian smearing of 0.07 eV. All values are from plane waves to 600 eV and the PAW datasets La_GW and O_GW_new. Stresses were corrected for the basis's Pulay stress. An optimiser of ours relaxed whatever the load's symmetry leaves free, until what was left should change the stress by about 1% or 0.02 GPa, though a point, even the peak, can be some 6% high where the crystal is about to give way. The highest point was then nudged, within that symmetry, and relaxed again more tightly. A fall of under 2% or 0.03 GPa isn't counted as a peak. The peak is the highest calculated point, so its strain can be off by half a step, and its stress can be about 2% low. HSE06 is a single point at r²SCAN's peak, on 64 k-points. Its stress is the slope of its energy along that path, with r²SCAN's change to the finer mesh added, so it only estimates its own peak. The runs had no spin. r²SCAN's path was tested near its highest stress, and further back if it was unstable there. The test took the phonons by finite displacements (Phonopy), at the 4 wavevectors of a supercell of 20 atoms with 21 k-points, and long waves in every direction from the elastic constants under that stress. It misses instabilities at other wavevectors, and any that has healed by that strain. Wavevectors are in the conventional cell's reciprocal vectors. Gaps are those on the k-mesh. There is no spin–orbit coupling, zero-point motion or temperature.", "known_errors": "On the cases calculated so far, the main method missed its check against published measurements, most of them taken from abstracts or at second hand: a crystal's lowest limit in shear differed from the stress at an indenter's first pop-in by 38% (1.9 GPa) at the median of 22 crystals, and was the higher in 12, and the order was right in 83% of the pairs whose measurements differ by over 30%. In a sample of cases, a finer k-mesh with less smearing moved most peaks by under 1%, but several metals' by up to 7%. Where a curve pauses, the mesh can also decide whether that pause counts as the first peak, and so change the value severalfold. Single points in a second code, our DFT code, on the same structures gave most peak stresses within 2%, and all over 1 GPa within 6%. Where PBEsol's peak was estimated in the same way as HSE06's, as a test, it missed that functional's own by 1% at the median, but by over 10% in a few cases.", "peak_stress_GPa": {"r2SCAN": 6.25, "PBEsol": 5.99, "RPBE": 5.91, "HSE06": 6.5}, "agreement": "The methods span 0.59 GPa, or 10% of their mean size.", "strain_at_the_peak_percent": {"r2SCAN": 35.0, "PBEsol": 35.0, "RPBE": 45.5}, "how_the_path_ends": {"r2SCAN, PBEsol and RPBE": "The stress passes through a smooth peak."}, "earlier_instability": "In r²SCAN no tested phonon or long wave is clearly unstable at a strain of 28.0%, where the stress is 98% of its highest.", "peak_stress_over_modulus_under_this_load_r2SCAN": 0.157, "unstrained_crystal": {"space_group": "P-3m1 (164)", "conventional_cell_to_which_the_indices_refer": {"r2SCAN": {"a_ang": 3.933, "c_ang": 6.125, "gamma": 120.0}, "PBEsol": {"a_ang": 3.904, "c_ang": 6.038, "gamma": 120.0}, "RPBE": {"a_ang": 3.962, "c_ang": 6.287, "gamma": 120.0}}, "modulus_under_this_load_from_the_elastic_constants_r2SCAN_GPa": 40, "the_same_from_a_parabola_through_the_path's_first_three_points_r2SCAN_GPa": 40, "structure_r2SCAN": {"cell_ang": [[0.0, 3.406, 1.967], [0.0, -3.406, 1.967], [6.125, 0.0, 0.0]], "atoms_ang": ["La 1.508 -1.135 1.967", "La 4.617 1.135 1.967", "O 0.000 0.000 0.000", "O 3.957 -1.135 1.967", "O 2.168 1.135 1.967"]}}, "path_r2SCAN": {"columns": ["strain_percent", "stress_GPa", "energy_meV_per_atom", "volume_change_percent", "strain_along_z_percent", "the_La–O_bond_that_stretches_most_ang", "gap_eV"], "rows": ["0.0 | 0.0 | 0.0 | 0.0 | 0.0 | 2.726 | 4.22", "1.4 | 0.56 | 0.4 | 0.0 | 0.0 | 2.764 | 4.2", "3.5 | 1.41 | 2.5 | 0.2 | 0.1 | 2.823 | 4.17", "7.0 | 2.78 | 10.0 | 0.8 | 0.3 | 2.931 | 4.1", "10.5 | 4.0 | 21.9 | 1.8 | 0.9 | 3.054 | 4.03", "14.0 | 4.94 | 37.4 | 3.0 | 1.6 | 3.189 | 3.96", "17.5 | 5.54 | 55.0 | 4.4 | 2.3 | 3.337 | 3.91", "21.0 | 5.83 | 73.4 | 5.9 | 3.0 | 3.493 | 3.85", "24.5 | 5.98 | 92.1 | 7.2 | 3.7 | 3.646 | 3.78", "28.0 | 6.13 | 111.1 | 8.2 | 4.2 | 3.791 | 3.72", "31.5 | 6.23 | 130.5 | 9.0 | 4.8 | 3.931 | 3.64", "35.0 | 6.25 | 150.2 | 9.4 | 5.8 | 4.062 | 3.6", "36.8 | 6.18 | 159.9 | 9.3 | 6.4 | 4.127 | 3.6", "38.5 | 5.83 | 169.3 | 8.7 | 7.5 | 4.195 | 3.65"]}, "tests_of_stability_r2SCAN": {"columns": ["strain_percent", "lowest_phonon", "stiffness_of_the_softest_long_wave_GPa"], "rows": ["28.0 | 1.74 THz at q = (0.5, -0.5, 0.5) | 1.3"]}, "path_PBEsol_strain_percent_and_stress_GPa": "0.0 0.0; 1.4 0.62; 3.5 1.52; 7.0 2.97; 10.5 4.22; 14.0 5.16; 17.5 5.63; 21.0 5.78; 24.5 5.82; 28.0 5.89; 31.5 5.97; 35.0 5.99; 36.8 5.97; 38.5 5.67", "path_RPBE_strain_percent_and_stress_GPa": "0.0 0.0; 1.4 0.24; 3.5 0.62; 7.0 1.33; 10.5 2.03; 14.0 2.66; 17.5 3.18; 21.0 3.63; 24.5 4.02; 28.0 4.4; 31.5 4.8; 35.0 5.18; 38.5 5.54; 42.0 5.79; 45.5 5.91; 46.4 5.9", "at_the_highest_stress_r2SCAN": {"space_group": "P-1 (2)", "stresses_xx_yy_zz_yz_xz_xy_GPa_tension_positive": [0.0, 0.01, 0.0, 0.01, 6.25, -0.01], "bonds_in_the_cell_with_their_lengths_unstrained_and_here_ang": ["2 La–O: 2.73 to 4.06", "2 La–O: 2.36 to 2.45", "2 La–O: 2.36 to 2.44", "2 La–O: 2.36 to 2.42", "2 La–O: 2.45 to 2.40", "2 La–O: 2.73 to 2.66", "2 La–O: 2.73 to 2.37"], "structure": {"cell_ang": [[0.454, 2.868, 2.08], [0.923, -3.449, 2.08], [6.828, 0.0, 0.0]], "atoms_ang": ["La 2.762 -1.583 2.523", "La 5.443 1.002 1.638", "O 0.000 0.000 0.000", "O 5.082 -1.365 1.952", "O 3.123 0.784 2.209"]}}, "gaps_there_on_HSE06's_mesh_eV": {"HSE06": 4.61, "r2SCAN": 3.6}, "run_times": ["r²SCAN relaxation of the crystal, in VASP (5 atoms): 415 s on 16 vCPUs (AMD EPYC).", "r²SCAN relaxations along the path, in VASP, 2 runs (5 atoms): 919 to 1,354 s each on 16 vCPUs (AMD EPYC).", "HSE06 single point at the peak, in VASP (5 atoms): 2,114 s on 32 vCPUs (AMD EPYC).", "r²SCAN single point at the peak, in VASP (5 atoms): 47 s on 16 vCPUs (AMD EPYC).", "r²SCAN phonons and stiffness of the unstrained crystal, in VASP (20 atoms): 1,682 s on 32 vCPUs (AMD EPYC).", "r²SCAN phonons and stiffness of the strained crystal, in VASP (20 atoms): 2,637 s on 32 vCPUs (AMD EPYC).", "PBEsol relaxation of the crystal, in VASP (5 atoms): 121 s on 16 vCPUs (AMD EPYC).", "PBEsol relaxations along the path, in VASP (5 atoms): 1,018 s on 16 vCPUs (AMD EPYC).", "RPBE relaxation of the crystal, in VASP (5 atoms): 130 s on 16 vCPUs (AMD EPYC).", "RPBE relaxations along the path, in VASP, 2 runs (5 atoms): 958 to 1,260 s each on 16 vCPUs (AMD EPYC)."]}